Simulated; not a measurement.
{"series": "added HX (7.3 per nm², or 10/7 for each (1×1) cell of the unreconstructed face), on bare α-Al₂O₃(0001)", "what_changes": "the halogen X", "about": "These values are gathered from the members' own records, and the series may have further members that aren't given here. A pair of members is compared in the methods that have both. The methods disagree on it if two put it in opposite orders, each by more than any stated margin, and it's otherwise too close to tell if one is within that margin. Signs are counted likewise. A percentage is null where the mean size is within the margin. Agreement between methods doesn't show that they're right.", "quantities": [{"quantity": "the mean energy of HX(g) → HX(surface, split or whole), in eV", "methods_and_checks": ["r²SCAN+rVV10, on the lowest structures that a search on learned potentials and DFT's relaxations found. A mean or a change counts from the starting surface. RPBE, rev-vdW-DF2 and HSE06 are single points on the r²SCAN+rVV10 structures and lattice, and of those only rev-vdW-DF2 has dispersion. The cell keeps the untreated lattice, so a modified layer can be strained. Energies have no zero-point, thermal or spin–orbit terms, and none is a barrier. These values haven't been checked against measurements."], "members": [{"member": "F", "note": "Back bonds broken in the cell: 13. Added atoms that lie beneath a neighbour, other than H on N, O or a halogen: 0. Atoms other than H, N, O, S and halogens that lie over 1.2 Å from the starting places that they best match: 3 Al (up to 5.6 Å). Still whole: 0 of the 10 HF. New bonds among the surface's own atoms: 12 Al–O. Formed, and still on the surface: 1 H₂O (1 bonded to an atom of the surface).", "r²SCAN+rVV10": -2.36, "RPBE": -1.79, "rev-vdW-DF2": -2.14, "HSE06": -2.07}, {"member": "Cl", "note": "Back bonds broken in the cell: 3. Added atoms that lie beneath a neighbour, other than H on N, O or a halogen: 2. Atoms other than H, N, O, S and halogens that lie over 1.2 Å from the starting places that they best match: 1 Al (up to 5.4 Å; 1 lifted by over 1.5 Å, and at most 4.1). Still whole: 1 of the 10 HCl.", "r²SCAN+rVV10": -1.58, "RPBE": -1.14, "rev-vdW-DF2": -1.45, "HSE06": -1.35}, {"member": "Br", "note": "Back bonds broken in the cell: 3. Added atoms that lie beneath a neighbour, other than H on N, O or a halogen: 2. Atoms other than H, N, O, S and halogens that lie over 1.2 Å from the starting places that they best match: 1 Al (up to 5.7 Å; 1 lifted by over 1.5 Å, and at most 4.4). Still whole: 1 of the 10 HBr.", "r²SCAN+rVV10": -1.58, "RPBE": -1.09, "rev-vdW-DF2": -1.44, "HSE06": -1.33}], "agreement": {"margin": 0.03, "all methods": {"on_each_member's_sign": {"agree": 3, "disagree": 0}, "on_each_pair's_order": {"agree": 2, "disagree": 0, "too_close_to_tell": 1}}, "RPBE against r²SCAN+rVV10": {"on_each_member's_sign": {"agree": 3, "disagree": 0}, "on_each_pair's_order": {"agree": 2, "disagree": 0, "too_close_to_tell": 1}, "mean_difference": 0.5, "mean_absolute_difference_as_percent_of_the_mean_size": 27.2, "mean_absolute_difference_in_changes_between_members_as_percent_of_their_mean_size": 16.7}, "rev-vdW-DF2 against r²SCAN+rVV10": {"on_each_member's_sign": {"agree": 3, "disagree": 0}, "on_each_pair's_order": {"agree": 2, "disagree": 0, "too_close_to_tell": 1}, "mean_difference": 0.163, "mean_absolute_difference_as_percent_of_the_mean_size": 8.9, "mean_absolute_difference_in_changes_between_members_as_percent_of_their_mean_size": 11.5}, "HSE06 against r²SCAN+rVV10": {"on_each_member's_sign": {"agree": 3, "disagree": 0}, "on_each_pair's_order": {"agree": 2, "disagree": 0, "too_close_to_tell": 1}, "mean_difference": 0.257, "mean_absolute_difference_as_percent_of_the_mean_size": 13.9, "mean_absolute_difference_in_changes_between_members_as_percent_of_their_mean_size": 7.7}}}, {"quantity": "the rise of the vacuum level over the slab's inside, in eV", "methods_and_checks": ["r²SCAN+rVV10, on the lowest structures that a search on learned potentials and DFT's relaxations found. A mean or a change counts from the starting surface. RPBE, rev-vdW-DF2 and HSE06 are single points on the r²SCAN+rVV10 structures and lattice, and of those only rev-vdW-DF2 has dispersion. The cell keeps the untreated lattice, so a modified layer can be strained. Energies have no zero-point, thermal or spin–orbit terms, and none is a barrier. These values haven't been checked against measurements. A rebuilt layer's shift of levels depends on the structure that its search ended in, which all the methods share. In 76 such layers a second search moved it by a mean 22% (0.24 eV) in r²SCAN+rVV10, and by up to 2 eV, with a change of sign. It moved 78 plain overlayers' shifts by a mean 4%, and seven of those by 0.05 to 0.5 eV."], "members": [{"member": "F", "r²SCAN+rVV10": 0.29, "RPBE": 0.33, "rev-vdW-DF2": 0.23, "HSE06": 0.38}, {"member": "Cl", "r²SCAN+rVV10": 2.5, "RPBE": 2.49, "rev-vdW-DF2": 2.33, "HSE06": 2.58}, {"member": "Br", "r²SCAN+rVV10": 2.37, "RPBE": 2.33, "rev-vdW-DF2": 2.17, "HSE06": 2.44}], "agreement": {"margin": 0.03, "all methods": {"on_each_member's_sign": {"agree": 3, "disagree": 0}, "on_each_pair's_order": {"agree": 3, "disagree": 0}}, "RPBE against r²SCAN+rVV10": {"on_each_member's_sign": {"agree": 3, "disagree": 0}, "on_each_pair's_order": {"agree": 3, "disagree": 0}, "mean_difference": -0.00333, "mean_absolute_difference_as_percent_of_the_mean_size": 1.7, "mean_absolute_difference_in_changes_between_members_as_percent_of_their_mean_size": 3.6}, "rev-vdW-DF2 against r²SCAN+rVV10": {"on_each_member's_sign": {"agree": 3, "disagree": 0}, "on_each_pair's_order": {"agree": 3, "disagree": 0}, "mean_difference": -0.143, "mean_absolute_difference_as_percent_of_the_mean_size": 8.3, "mean_absolute_difference_in_changes_between_members_as_percent_of_their_mean_size": 6.3}, "HSE06 against r²SCAN+rVV10": {"on_each_member's_sign": {"agree": 3, "disagree": 0}, "on_each_pair's_order": {"agree": 3, "disagree": 0}, "mean_difference": 0.08, "mean_absolute_difference_as_percent_of_the_mean_size": 4.7, "mean_absolute_difference_in_changes_between_members_as_percent_of_their_mean_size": 0.9}}}, {"quantity": "the energy to take off AlX₃(g), in eV", "methods_and_checks": ["r²SCAN+rVV10. Each value is one local removal from the lowest structure that a search found, with ligands from within 5 Å. What stays behind was only relaxed, so a value is an upper bound, and can jump by several eV between members with the atom that was within reach and how well its hole heals. All the methods share those structures, so their agreement doesn't make such a jump a trend in etching. None has been checked against a measurement. RPBE, rev-vdW-DF2 and HSE06 are single points on the r²SCAN+rVV10 structures and lattice, and of those only rev-vdW-DF2 has dispersion. The cell keeps the untreated lattice, so a modified layer can be strained. Energies have no zero-point, thermal or spin–orbit terms, and none is a barrier."], "members": [{"member": "F", "note": "Bonds cut: 4 Al–O and 3 Al–F. It had 2 of its 3 ligands, and took 1 from other atoms.", "r²SCAN+rVV10": 3.97, "RPBE": 2.31, "rev-vdW-DF2": 3.44, "HSE06": 3.17}, {"member": "Cl", "note": "Bonds cut: 1 Al–Cl. It had 3 of its 3 ligands already.", "r²SCAN+rVV10": 1.18, "RPBE": 0.22, "rev-vdW-DF2": 1.06, "HSE06": 0.64}, {"member": "Br", "note": "Bonds cut: 1 Al–Br. It had 3 of its 3 ligands already.", "r²SCAN+rVV10": 1.04, "RPBE": -0.11, "rev-vdW-DF2": 0.89, "HSE06": 0.41}], "agreement": {"margin": 0.03, "all methods": {"on_each_member's_sign": {"agree": 2, "disagree": 1}, "on_each_pair's_order": {"agree": 3, "disagree": 0}}, "RPBE against r²SCAN+rVV10": {"on_each_member's_sign": {"agree": 2, "disagree": 1}, "on_each_pair's_order": {"agree": 3, "disagree": 0}, "mean_difference": -1.26, "mean_absolute_difference_as_percent_of_the_mean_size": 60.9, "mean_absolute_difference_in_changes_between_members_as_percent_of_their_mean_size": 23.9}, "rev-vdW-DF2 against r²SCAN+rVV10": {"on_each_member's_sign": {"agree": 3, "disagree": 0}, "on_each_pair's_order": {"agree": 3, "disagree": 0}, "mean_difference": -0.267, "mean_absolute_difference_as_percent_of_the_mean_size": 12.9, "mean_absolute_difference_in_changes_between_members_as_percent_of_their_mean_size": 14.0}, "HSE06 against r²SCAN+rVV10": {"on_each_member's_sign": {"agree": 3, "disagree": 0}, "on_each_pair's_order": {"agree": 3, "disagree": 0}, "mean_difference": -0.657, "mean_absolute_difference_as_percent_of_the_mean_size": 31.8, "mean_absolute_difference_in_changes_between_members_as_percent_of_their_mean_size": 8.9}}}, {"quantity": "the energy to take off H₂O(g), in eV", "methods_and_checks": ["r²SCAN+rVV10. Each value is one local removal from the lowest structure that a search found, with ligands from within 5 Å. What stays behind was only relaxed, so a value is an upper bound, and can jump by several eV between members with the atom that was within reach and how well its hole heals. All the methods share those structures, so their agreement doesn't make such a jump a trend in etching. None has been checked against a measurement. RPBE, rev-vdW-DF2 and HSE06 are single points on the r²SCAN+rVV10 structures and lattice, and of those only rev-vdW-DF2 has dispersion. The cell keeps the untreated lattice, so a modified layer can be strained. Energies have no zero-point, thermal or spin–orbit terms, and none is a barrier."], "members": [{"member": "F", "note": "Bonds cut: 1 Al–O. It had 2 of its 2 ligands already.", "r²SCAN+rVV10": 1.11, "RPBE": 0.49, "rev-vdW-DF2": 0.99, "HSE06": 0.76}, {"member": "Cl", "note": "Bonds cut: 2 Al–O and 1 O–H. It had 1 of its 2 ligands, and took 1 from other atoms.", "r²SCAN+rVV10": 2.26, "RPBE": 1.57, "rev-vdW-DF2": 2.05, "HSE06": 2.01}, {"member": "Br", "note": "Bonds cut: 2 Al–O and 1 O–H. It had 1 of its 2 ligands, and took 1 from other atoms.", "r²SCAN+rVV10": 2.24, "RPBE": 1.5, "rev-vdW-DF2": 2.02, "HSE06": 1.99}], "agreement": {"margin": 0.03, "all methods": {"on_each_member's_sign": {"agree": 3, "disagree": 0}, "on_each_pair's_order": {"agree": 2, "disagree": 0, "too_close_to_tell": 1}}, "RPBE against r²SCAN+rVV10": {"on_each_member's_sign": {"agree": 3, "disagree": 0}, "on_each_pair's_order": {"agree": 2, "disagree": 0, "too_close_to_tell": 1}, "mean_difference": -0.683, "mean_absolute_difference_as_percent_of_the_mean_size": 36.5, "mean_absolute_difference_in_changes_between_members_as_percent_of_their_mean_size": 10.4}, "rev-vdW-DF2 against r²SCAN+rVV10": {"on_each_member's_sign": {"agree": 3, "disagree": 0}, "on_each_pair's_order": {"agree": 2, "disagree": 0, "too_close_to_tell": 1}, "mean_difference": -0.183, "mean_absolute_difference_as_percent_of_the_mean_size": 9.8, "mean_absolute_difference_in_changes_between_members_as_percent_of_their_mean_size": 8.7}, "HSE06 against r²SCAN+rVV10": {"on_each_member's_sign": {"agree": 3, "disagree": 0}, "on_each_pair's_order": {"agree": 2, "disagree": 0, "too_close_to_tell": 1}, "mean_difference": -0.283, "mean_absolute_difference_as_percent_of_the_mean_size": 15.2, "mean_absolute_difference_in_changes_between_members_as_percent_of_their_mean_size": 8.7}}}]}